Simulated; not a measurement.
{"material": "amorphous Ge₃₇Sb₁₇Te₄₆", "family": "chalcogenide glasses", "design": {"Ge": 37, "As": 0, "Sb": 17, "Si": 0, "Ga": 0, "chalcogens": {"Te": 100}}, "nominal_atomic_percent": {"Ge": 37, "Sb": 17, "Te": 46.0}, "method": "One small cell of this glass, which a learned potential quenched from the melt. r²SCAN-D3 in the DFT code relaxed the atoms without spin, in a cell whose volume the potential had set, and HSE06 was run on the result. A gap lies between a cell's highest filled and lowest empty levels at Γ. The gap without tail states leaves about four orbitals per hundred atoms out of each band. The formation energy is from the elements' crystals, with no correction. The quench is many orders of magnitude faster than any real melt's, and the glass has no hydrogen or pores, so a deposited film may be denser or lighter. This composition may crystallise or unmix when it is really melted. In tests r²SCAN-D3 lowered the potential's resting cells by 20 to 75 meV/atom, so the potential's structures are approximate.", "check_against_measurements": "None of these values has been checked against measurements.", "atoms_in_the_cell": {"Ge": 30, "Sb": 14, "Te": 38}, "shows_crystalline_order": false, "formation_energy_ev_per_atom": 0.054, "r2scan_gap_ev": 0.436, "r2scan_gap_without_tail_states_ev": 0.962, "hse06_gap_ev": 0.604, "hse06_gap_without_tail_states_ev": 1.199, "relaxation": {"converged": true, "steps": 12, "energy_change_ev": -2.746, "largest_force_left_ev_per_angstrom": 0.045}, "structure_from_the_learned_potential": {"cubic_cell_side_angstrom": 13.72, "positions_angstrom": {"Ge": [[0.727, 2.363, 3.139], [0.088, 8.876, 11.787], [11.555, 10.749, 9.78], [8.185, 9.436, 12.065], [11.931, 3.414, 0.54], [5.21, 13.086, 3.495], [0.303, 4.344, 9.235], [4.935, 3.734, 4.005], [8.087, 6.783, 1.005], [4.382, 11.116, 2.224], [4.577, 11.044, 8.289], [8.949, 13.458, 10.495], [7.891, 3.368, 9.904], [9.288, 9.159, 6.125], [2.822, 1.144, 8.524], [13.072, 12.187, 13.309], [2.273, 8.024, 6.047], [10.544, 11.309, 2.797], [3.984, 6.339, 6.964], [1.84, 4.279, 13.517], [10.137, 3.19, 8.787], [8.063, 3.8, 12.402], [12.856, 0.144, 3.802], [7.413, 9.159, 9.72], [4.246, 0.525, 0.017], [8.614, 12.184, 4.096], [7.515, 5.018, 6.524], [12.057, 1.867, 11.51], [5.893, 4.301, 1.617], [4.943, 2.465, 7.56]], "Sb": [[0.946, 9.421, 2.12], [7.494, 0.462, 2.717], [8.887, 9.014, 2.399], [12.78, 11.072, 4.288], [13.517, 4.013, 6.552], [13.613, 6.41, 2.696], [3.815, 10.245, 12.247], [3.472, 5.94, 11.663], [6.158, 10.095, 0.296], [7.195, 9.986, 4.554], [2.309, 8.042, 13.317], [11.258, 10.942, 6.783], [2.057, 12.035, 5.486], [9.424, 13.149, 6.463]], "Te": [[13.241, 5.758, 13.486], [11.302, 13.559, 1.553], [12.099, 3.964, 3.237], [5.891, 4.791, 8.82], [9.278, 7.09, 12.438], [0.83, 0.448, 6.888], [10.571, 4.658, 6.69], [1.719, 6.555, 9.517], [7.444, 11.413, 8.493], [12.308, 9.62, 0.28], [5.437, 3.037, 13.026], [13.647, 6.817, 5.868], [5.833, 6.428, 4.914], [2.127, 11.864, 0.912], [11.652, 4.48, 10.58], [10.055, 11.355, 12.067], [6.904, 2.46, 5.479], [8.713, 7.515, 8.121], [6.759, 12.957, 0.132], [5.477, 6.836, 0.817], [0.326, 11.411, 10.73], [6.675, 1.122, 9.556], [2.984, 3.963, 6.124], [8.546, 4.372, 1.9], [4.852, 8.588, 9.997], [1.558, 2.423, 10.495], [10.377, 7.581, 4.271], [11.16, 0.676, 9.101], [10.841, 1.388, 5.022], [4.739, 13.064, 6.09], [3.43, 9.142, 3.803], [3.761, 12.905, 10.064], [11.901, 8.135, 10.049], [2.31, 4.944, 2.444], [1.758, 10.121, 7.593], [9.472, 1.504, 12.613], [0.535, 1.876, 0.484], [3.696, 1.328, 2.676]]}}, "structure_relaxed_by_dft": {"cubic_cell_side_angstrom": 13.72, "positions_angstrom": {"Ge": [[0.873, 2.721, 3.167], [0.161, 9.439, 11.458], [11.247, 10.706, 9.57], [8.061, 9.558, 12.116], [11.992, 3.6, 0.576], [5.114, 13.033, 3.655], [0.328, 4.0, 9.281], [4.815, 3.925, 3.881], [8.131, 6.817, 0.963], [4.308, 10.925, 2.557], [4.576, 10.688, 8.123], [8.829, 13.514, 10.666], [7.79, 3.185, 9.985], [9.3, 9.047, 6.143], [2.878, 0.951, 8.377], [13.572, 12.537, 13.255], [2.241, 7.919, 6.189], [10.286, 11.469, 1.821], [4.105, 6.383, 7.112], [1.517, 5.1, 0.23], [10.106, 3.074, 9.001], [8.248, 3.838, 12.375], [13.29, 13.661, 3.52], [7.576, 9.216, 9.678], [3.933, 0.44, 0.23], [8.766, 12.007, 3.807], [7.559, 5.131, 6.508], [12.046, 1.507, 11.625], [6.106, 4.254, 1.638], [5.024, 2.643, 7.612]], "Sb": [[0.549, 9.467, 2.35], [7.395, 0.374, 2.838], [9.065, 8.824, 2.492], [12.254, 11.025, 3.708], [13.571, 3.848, 6.551], [13.147, 6.724, 3.093], [4.299, 10.26, 12.169], [3.289, 5.921, 12.003], [6.208, 10.041, 0.767], [7.262, 9.863, 4.48], [2.247, 8.451, 12.997], [11.396, 10.741, 6.553], [2.008, 12.105, 5.448], [9.624, 12.933, 6.186]], "Te": [[12.876, 6.282, 0.071], [11.806, 0.116, 1.2], [12.082, 3.843, 3.267], [6.104, 4.927, 8.897], [9.27, 7.206, 12.364], [0.669, 0.336, 6.927], [10.703, 4.156, 6.734], [1.469, 6.28, 9.825], [7.417, 11.23, 8.09], [12.421, 10.053, 13.654], [5.782, 2.918, 13.113], [13.548, 6.809, 6.209], [5.787, 6.566, 4.977], [2.408, 11.89, 0.935], [11.769, 4.196, 10.746], [10.047, 11.379, 12.05], [6.712, 2.611, 5.355], [8.973, 7.456, 8.291], [6.518, 12.99, 0.304], [5.511, 6.828, 0.772], [13.609, 11.859, 10.301], [6.822, 0.904, 9.288], [3.014, 4.029, 6.378], [8.737, 4.508, 1.99], [5.058, 8.39, 10.098], [1.508, 2.044, 10.476], [10.175, 7.134, 4.468], [11.039, 0.542, 9.183], [11.127, 1.048, 4.684], [4.681, 12.969, 6.238], [3.076, 8.832, 3.763], [3.637, 12.567, 9.953], [12.142, 8.179, 9.969], [2.089, 5.455, 2.83], [1.537, 10.149, 7.445], [9.435, 1.441, 12.685], [0.898, 2.511, 0.377], [3.682, 1.34, 2.811]]}}, "run_times": ["a learned potential's quench at 0.5 K/ps in LAMMPS, 4 melts to a run, 4 runs (400 atoms): 6,137 to 6,514 s each on 4 vCPUs (AMD EPYC).", "a learned potential's quench of 6 small cells in LAMMPS (81 atoms): 255 s on 4 vCPUs (AMD EPYC).", "r²SCAN-D3 relaxation, 6 runs (81 to 83 atoms): 130 to 471 s each on 16 vCPUs (AMD EPYC, Intel Xeon).", "r²SCAN-D3 single point, 6 runs (81 to 83 atoms): 12 to 23 s each on 16 vCPUs (AMD EPYC, Intel Xeon).", "HSE06 single point, 6 runs (81 to 83 atoms): 29 to 49 s each on 16 vCPUs (AMD EPYC, Intel Xeon)."]}